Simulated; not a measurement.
{"series": "The size of a vacancy of N in crystals with a gap, at the charge +1", "what_changes": "the host", "about": "These values are gathered from the members' own records, and the series may have further members that aren't given here. A pair of members is compared in the methods that have both. The methods disagree on it if two put it in opposite orders, each by more than any stated margin, and it's otherwise too close to tell if one is within that margin. Signs are counted likewise. A percentage is null where the mean size is within the margin. Agreement between methods doesn't show that they're right.", "quantities": [{"quantity": "the relaxation volume with the Fermi level tied to the conduction band's edge, in Å³", "methods_and_checks": ["Plane-wave PAW DFT, from supercells' stresses, with each method on its own lattice. Against measurements, and as a share of their mean size, HSE06 missed the volumes of 12 dopants in Si, Ge, GaAs and diamond by 20% on average, the pressure shifts of 16 levels in Si, Ge, GaAs and InP by 19%, and the traceless dipoles of 6 defects in Si and diamond by 26%, with every clear sign right. Most of those levels' shifts are largely the band's own. No other host was checked, and so no oxide or nitride."], "members": [{"member": "orthorhombic Si2N2O", "HSE06": 1.4, "DD-r²SCAN": 2.0, "r²SCAN": 2.2}, {"member": "wurtzite AlN", "HSE06": 6.6, "DD-r²SCAN": 6.7, "r²SCAN": 6.5}, {"member": "wurtzite GaN", "HSE06": 5.3, "DD-r²SCAN": 5.1, "r²SCAN": 4.9}, {"member": "zinc-blende BN", "HSE06": -0.3, "DD-r²SCAN": -0.2, "r²SCAN": -0.2}, {"member": "β-Si3N4", "HSE06": -0.7, "DD-r²SCAN": -0.5, "r²SCAN": -0.2}], "agreement": {"margin": 0.7, "all methods": {"on_each_member's_sign": {"agree": 3, "disagree": 0, "too_close_to_tell": 2}, "on_each_pair's_order": {"agree": 9, "disagree": 0, "too_close_to_tell": 1}}, "DD-r²SCAN against HSE06": {"on_each_member's_sign": {"agree": 3, "disagree": 0, "too_close_to_tell": 2}, "on_each_pair's_order": {"agree": 9, "disagree": 0, "too_close_to_tell": 1}, "mean_difference": 0.16, "mean_absolute_difference_as_percent_of_the_mean_size": 8.4, "mean_absolute_difference_in_changes_between_members_as_percent_of_their_mean_size": 8.4}, "r²SCAN against HSE06": {"on_each_member's_sign": {"agree": 3, "disagree": 0, "too_close_to_tell": 2}, "on_each_pair's_order": {"agree": 9, "disagree": 0, "too_close_to_tell": 1}, "mean_difference": 0.18, "mean_absolute_difference_as_percent_of_the_mean_size": 13.3, "mean_absolute_difference_in_changes_between_members_as_percent_of_their_mean_size": 14.9}}}]}